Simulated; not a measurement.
{"material": "Cc Cu₂SiSe₃(010) on Pnma NaMgF₃(001)", "family": "junctions of semiconductors and insulators", "design": {"substrate": "NaMgF3", "film": "Cu2SiSe3", "fit": 1}, "method": "One abrupt interface between two stoichiometric slabs in vacuum, at 0 K, with the film strained to the substrate. Indices are on the axes of each space group's standard setting. Each crystal was relaxed beforehand in r²SCAN+rVV10 in VASP. The learned potential PET-MAD ranked its faces and endings, and with D3 chose the arrangement, and but for magnetic metals and some other magnets set the film's thinning and inner displacements and each slab's far face, which DFT holds as they are. r²SCAN+rVV10 in our DFT code (PAW, 480 eV, dipole correction) relaxed up to 6 Å on each side of the interface, and the same atoms of each slab alone, for up to three pairs of endings. The values are those of the pair with the highest work of separation less the cost of its two cuts, which is the potential's less what the bare slabs gain in DFT. Band edges are those of the unstrained bulk crystals in HSE06, plus any spin–orbit shift from r²SCAN in VASP, lined up by the atoms' potentials in each slab's middle, and followed to the interface along any field there.", "check_against_measurements": {"summary": "The valence offsets were compared with published measurements on 103 pairs, whatever face was measured, and the conduction offsets on 40, many of them derived from measured gaps. They were 0.91 and 0.93 eV off (root mean square). Half of the valence offsets were within 0.38 eV, but 19 missed by over 1 eV, and the worst by 3.9 eV. Sorted afterwards, those with a face that is said to be made neutral by a partly filled plane, or with a warning of a field, did no better than predicting no change, and those with a gap of over 6 eV were about 1.2 eV off. The work and the dipole are unchecked. About a fifth of the library was added after this comparison: most of its magnets, ordered alloys and semimetals, every crystal of over 24 atoms, and those with Pr, Nd or a noble gas.", "properties": {"valence offset": {"bar": "missed, with a mean error in a change of 0.92 eV, against a bar of 0.35 and 1.76 for predicting no change", "least_change_taken_as_resolved": "0.95 eV"}, "conduction offset": {"bar": "missed, with a mean error in a change of 0.70 eV, against a bar of 0.35 and 1.42 for predicting no change", "least_change_taken_as_resolved": "0.95 eV"}}}, "known_limit": "Our DFT code often warns that a k-mesh, which is shifted off Γ, lacks the crystal's symmetry. For 107 bulk crystals with that warning, the HSE06 gaps were within 0.1 eV of VASP's. Its effect on the slabs is untested.", "warnings": ["Nothing tests how far the two crystals would react in time, or whether this interface could be grown. Other faces, endings or oxygen contents can give very different values."], "substrate": {"formula": "NaMgF3", "space_group": "Pnma", "lattice_lengths_A": [5.442, 7.553, 5.269], "face": "(001)", "cells_in_the_ending": 1, "outer_planes_before_relaxing": "F₂, F at 0.5 Å, Na₂Mg₂ at 1.0 Å, F at 1.6 Å", "on_the_relaxed_bare_face": "each element's outermost atom lies at a depth of 0.0 Å for F, 0.5 Å for Na and 0.9 Å for Mg", "hse06_gap_eV": 9.61, "r2scan_rvv10_gap_without_spin_orbit_coupling_eV": 8.16, "spin_orbit_coupling_included": false, "bare_ionisation_energy_eV": 10.26, "bare_electron_affinity_eV": 0.65}, "film": {"formula": "Cu2SiSe3", "space_group": "Cc", "lattice_lengths_A": [6.653, 11.686, 6.659], "face": "(010)", "cells_in_the_ending": 1, "outer_planes_before_relaxing": "CuSiSe₂, Cu₂Se₂ at 2.0 Å", "on_the_relaxed_bare_face": "each element's outermost atom lies at a depth of 0.0 Å for Se, 1.0 Å for Si and 1.1 Å for Cu", "note": "The lattice lengths are the unstrained crystal's, and the bare levels the strained film's.", "hse06_gap_eV": 1.41, "r2scan_rvv10_gap_without_spin_orbit_coupling_eV": 0.71, "spin_orbit_coupling_included": true, "bare_ionisation_energy_eV": 5.52, "bare_electron_affinity_eV": 4.11}, "fit": "2 cells of Cu₂SiSe₃(010) on 2 of NaMgF₃(001), with [101] along [010], in 82.2 Å² and 236 atoms; the film is strained by +0.8% and −2.9% in the plane and +0.5% along its normal", "values": {"valence_offset_eV": 6.36, "conduction_offset_eV": -1.84, "work_of_separation_J_per_m2": 0.56, "shortest_distance_across_A": 1.76, "interface_dipole_eV": 1.62, "alignment": "straddling (type I), with the lower conduction edge in Cu₂SiSe₃ and the higher valence edge in Cu₂SiSe₃"}, "standard_errors": {}, "definitions": {"valence_offset_eV": "The film's valence edge less the substrate's.", "conduction_offset_eV": "The film's conduction edge less the substrate's.", "work_of_separation_J_per_m2": "The energy to part the interface into two relaxed slabs, with the film still strained.", "shortest_distance_across_A": "The shortest distance between an atom of the substrate and one of the film.", "interface_dipole_eV": "How far joining raises the film's levels against the substrate's, from where a common vacuum level puts them."}, "search": ["the learned potential PET-MAD, with D3's dispersion, relaxed 32 placings, and has a work of separation of 0.66 J/m² for this one", "NaMgF₃ ends, before relaxing and in one cell of its face, in F₂, F at 0.5 Å, Na₂Mg₂ at 1.0 Å, F at 1.6 Å", "Cu₂SiSe₃ ends, before relaxing and in one cell of its face, in CuSiSe₂, Cu₂Se₂ at 2.0 Å"], "other_endings": [], "bonding": "shortest distance across 1.76 Å (Si–F, the film's atom first); contacts within 1.17 times their covalent radii and 0.7 Å of both atoms' shortest: Si–F 2.4 per nm² at 1.76 Å, Se–Na 4.9 per nm² at 2.84–2.87 Å", "structure": {"cell_A": [[0.0, 7.553, 0.0], [-10.884, 0.0, 0.0], [0.0, 0.0, 56.0]], "symbols": "F F F Na Mg Mg Na F F F F F F Na Mg Mg Na F F F F F F Na Mg Mg Na F F F F F F Na Mg Mg Na F F F F F F Na Mg Mg Na F F F F F F Na Mg Mg Na F F F F F F Na Mg Mg Na F F F F F F Na Mg Mg Na F F F F F F Na Mg Mg Na F F F F F F Na Mg Mg Na F F F F F F Na Mg Mg Na F F F F F F Na Mg Mg Na F F F F F F Na Mg Mg Na F F F F F F Na Mg Mg Na F F F Se Se Si Cu Se Cu Cu Se Cu Si Se Se Se Se Si Cu Se Cu Cu Se Cu Si Se Se Se Se Si Cu Se Cu Cu Se Cu Si Se Se Se Se Si Cu Se Cu Cu Se Cu Si Se Se Se Se Si Cu Se Cu Cu Se Cu Si Se Se Se Se Si Cu Se Cu Cu Se Cu Si Se Se Se Se Si Cu Se Cu Cu Se Cu Si Se Se Se Se Si Cu Se Cu Cu Se Cu Si Se Se", "substrate_atoms": 140, "positions_from_the_learned_potential_A": [[-3.72, 3.71, 7.31], [-3.72, 0.08, 7.31], [-5.72, 5.67, 7.64], [-2.67, 1.89, 8.08], [-5.35, 7.49, 8.26], [-5.35, 3.84, 8.26], [-2.69, 5.67, 7.82], [-0.3, 1.89, 8.23], [-1.64, 4.05, 9.22], [-1.63, 7.28, 9.22], [-4.45, 4.09, 9.93], [-4.45, 7.24, 9.93], [-2.94, 1.89, 10.34], [-0.32, 5.67, 10.85], [-2.74, 0.0, 10.85], [-2.74, 3.78, 10.85], [-5.2, 1.89, 10.93], [-2.56, 5.67, 11.34], [-1.13, 3.4, 11.93], [-1.12, 0.38, 11.93], [-3.82, 3.4, 12.48], [-3.82, 0.38, 12.48], [-5.27, 5.66, 13.01], [-2.43, 1.89, 13.45], [-5.44, 0.0, 13.52], [-5.44, 3.78, 13.52], [-3.02, 5.66, 13.6], [-0.17, 1.89, 14.03], [-1.62, 4.16, 14.57], [-1.62, 7.17, 14.57], [-4.34, 4.16, 15.11], [-4.34, 7.17, 15.11], [-2.89, 1.89, 15.65], [-0.3, 5.66, 16.08], [-2.72, 0.0, 16.16], [-2.72, 3.78, 16.16], [-5.15, 1.89, 16.23], [-2.55, 5.66, 16.67], [-1.1, 3.4, 17.21], [-1.1, 0.38, 17.21], [-3.82, 3.4, 17.74], [-3.82, 0.38, 17.74], [-5.27, 5.66, 18.28], [-2.43, 1.89, 18.72], [-5.44, 0.0, 18.79], [-5.44, 3.78, 18.79], [-3.02, 5.66, 18.87], [-0.17, 1.89, 19.3], [-1.64, 4.14, 19.83], [-1.63, 7.2, 19.87], [-4.36, 4.11, 20.43], [-4.36, 7.2, 20.44], [-2.9, 1.88, 21.07], [-0.28, 5.66, 21.36], [-2.73, 7.53, 21.46], [-2.7, 3.78, 21.42], [-5.22, 1.92, 21.47], [-2.55, 5.65, 21.9], [-1.01, 3.48, 22.43], [-1.07, 0.25, 22.5], [-3.71, 3.54, 23.14], [-3.65, 0.23, 23.25], [-5.27, 5.65, 23.74], [-2.37, 2.03, 24.06], [-5.39, 0.03, 24.09], [-5.39, 3.78, 24.03], [-2.7, 5.56, 24.1], [-0.12, 1.84, 24.34], [-1.51, 3.99, 25.11], [-1.38, 7.29, 25.53], [-9.16, 3.71, 7.31], [-9.16, 0.08, 7.31], [-0.27, 5.67, 7.64], [-8.11, 1.89, 8.08], [-10.79, 7.49, 8.26], [-10.79, 3.84, 8.26], [-8.13, 5.67, 7.82], [-5.74, 1.89, 8.23], [-7.08, 4.05, 9.22], [-7.08, 7.28, 9.22], [-9.9, 4.09, 9.93], [-9.9, 7.24, 9.93], [-8.38, 1.89, 10.34], [-5.77, 5.67, 10.85], [-8.18, 0.0, 10.85], [-8.18, 3.78, 10.85], [-10.64, 1.89, 10.93], [-8.0, 5.67, 11.34], [-6.57, 3.4, 11.93], [-6.57, 0.38, 11.93], [-9.26, 3.4, 12.48], [-9.26, 0.38, 12.48], [-10.71, 5.66, 13.01], [-7.87, 1.89, 13.45], [0.0, 0.0, 13.52], [0.0, 3.78, 13.52], [-8.46, 5.66, 13.6], [-5.62, 1.89, 14.03], [-7.06, 4.16, 14.57], [-7.06, 7.17, 14.57], [-9.78, 4.16, 15.11], [-9.78, 7.17, 15.11], [-8.34, 1.89, 15.65], [-5.74, 5.66, 16.08], [-8.16, 0.0, 16.16], [-8.16, 3.78, 16.16], [-10.59, 1.89, 16.23], [-7.99, 5.66, 16.67], [-6.54, 3.4, 17.21], [-6.54, 0.38, 17.21], [-9.26, 3.4, 17.74], [-9.26, 0.38, 17.74], [-10.71, 5.66, 18.28], [-7.87, 1.89, 18.72], [0.0, 0.0, 18.79], [0.0, 3.78, 18.79], [-8.46, 5.66, 18.87], [-5.62, 1.89, 19.3], [-7.07, 4.13, 19.86], [-7.08, 7.2, 19.83], [-9.8, 4.12, 20.44], [-9.8, 7.22, 20.43], [-8.33, 1.9, 21.07], [-5.73, 5.66, 21.36], [-8.14, 7.55, 21.42], [-8.17, 3.79, 21.46], [-10.65, 1.84, 21.46], [-8.0, 5.67, 21.89], [-6.51, 3.55, 22.49], [-6.45, 0.28, 22.43], [-9.08, 3.54, 23.26], [-9.15, 0.23, 23.14], [-10.72, 5.67, 23.7], [-7.84, 1.74, 24.11], [-10.83, 7.55, 24.03], [-10.83, 3.75, 24.09], [-8.12, 5.76, 24.07], [-5.58, 1.94, 24.31], [-6.83, 3.97, 25.52], [-6.95, 7.34, 25.11], [-0.89, 7.51, 48.69], [-1.0, 3.83, 48.52], [-0.02, 5.68, 47.8], [-0.06, 1.87, 47.61], [-9.09, 5.6, 46.5], [-2.0, 7.53, 46.57], [-7.6, 7.5, 46.41], [-3.59, 5.68, 46.25], [-10.31, 5.73, 44.47], [-10.35, 1.78, 44.45], [-0.9, 0.04, 44.43], [-0.83, 3.73, 44.37], [-3.54, 5.62, 42.52], [-9.06, 5.68, 42.45], [-7.66, 7.42, 42.44], [-2.16, 0.04, 42.42], [-0.91, 3.78, 40.6], [-10.37, 1.89, 40.55], [-10.37, 5.67, 40.45], [-0.91, 0.0, 40.4], [-7.6, 0.04, 38.58], [-2.21, 7.43, 38.56], [-3.61, 5.68, 38.56], [-8.98, 5.62, 38.49], [-0.82, 7.51, 36.64], [-0.9, 3.79, 36.57], [-10.38, 5.54, 36.57], [-10.32, 1.93, 36.54], [-9.08, 5.66, 34.73], [-2.2, 0.01, 34.68], [-7.65, 0.01, 34.57], [-3.63, 5.67, 34.52], [-10.32, 5.71, 32.71], [-10.38, 1.76, 32.69], [-0.89, 0.02, 32.68], [-0.82, 3.73, 32.61], [-3.53, 5.62, 30.78], [-9.03, 5.68, 30.74], [-7.64, 7.44, 30.68], [-2.15, 0.07, 30.66], [-0.9, 3.77, 28.87], [-10.34, 1.87, 28.74], [-10.34, 5.66, 28.78], [-0.9, 7.52, 28.67], [-7.96, 7.51, 27.18], [-2.34, 7.45, 26.95], [-3.76, 5.71, 26.77], [-9.21, 5.56, 26.69], [-6.33, 3.74, 48.69], [-6.44, 0.06, 48.52], [-5.47, 1.91, 47.8], [-5.5, 5.65, 47.61], [-3.65, 1.82, 46.5], [-7.44, 3.76, 46.57], [-2.16, 3.72, 46.41], [-9.03, 1.9, 46.25], [-4.87, 1.96, 44.47], [-4.91, 5.55, 44.45], [-6.34, 3.82, 44.43], [-6.27, 7.51, 44.37], [-8.98, 1.84, 42.52], [-3.62, 1.91, 42.45], [-2.21, 3.65, 42.44], [-7.6, 3.82, 42.42], [-6.36, 7.55, 40.6], [-4.92, 5.67, 40.55], [-4.93, 1.89, 40.45], [-6.36, 3.78, 40.4], [-2.16, 3.82, 38.58], [-7.65, 3.65, 38.56], [-9.06, 1.91, 38.56], [-3.54, 1.84, 38.49], [-6.26, 3.73, 36.64], [-6.34, 0.02, 36.57], [-4.93, 1.76, 36.57], [-4.88, 5.71, 36.54], [-3.63, 1.89, 34.73], [-7.64, 3.78, 34.68], [-2.21, 3.78, 34.57], [-9.08, 1.89, 34.52], [-4.88, 1.93, 32.71], [-4.93, 5.54, 32.69], [-6.34, 3.79, 32.68], [-6.26, 7.51, 32.61], [-8.99, 1.84, 30.76], [-3.63, 1.91, 30.71], [-2.21, 3.64, 30.69], [-7.59, 3.81, 30.65], [-6.34, 0.05, 28.87], [-4.95, 5.68, 28.86], [-4.83, 1.92, 28.65], [-6.33, 3.77, 28.66], [-2.53, 3.73, 27.18], [-7.79, 3.84, 26.95], [-9.05, 2.0, 26.72], [-3.61, 1.71, 26.62]], "relaxed_positions_A": [[-3.72, 3.71, 7.31], [-3.72, 0.08, 7.31], [-5.72, 5.67, 7.64], [-2.67, 1.89, 8.08], [-5.35, 7.49, 8.26], [-5.35, 3.84, 8.26], [-2.69, 5.67, 7.82], [-0.3, 1.89, 8.23], [-1.64, 4.05, 9.22], [-1.63, 7.28, 9.22], [-4.45, 4.09, 9.93], [-4.45, 7.24, 9.93], [-2.94, 1.89, 10.34], [-0.32, 5.67, 10.85], [-2.74, 0.0, 10.85], [-2.74, 3.78, 10.85], [-5.2, 1.89, 10.93], [-2.56, 5.67, 11.34], [-1.13, 3.4, 11.93], [-1.12, 0.38, 11.93], [-3.82, 3.4, 12.48], [-3.82, 0.38, 12.48], [-5.27, 5.66, 13.01], [-2.43, 1.89, 13.45], [-5.44, 0.0, 13.52], [-5.44, 3.78, 13.52], [-3.02, 5.66, 13.6], [-0.17, 1.89, 14.03], [-1.62, 4.16, 14.57], [-1.62, 7.17, 14.57], [-4.34, 4.16, 15.11], [-4.34, 7.17, 15.11], [-2.89, 1.89, 15.65], [-0.3, 5.66, 16.08], [-2.72, 0.0, 16.16], [-2.72, 3.78, 16.16], [-5.15, 1.89, 16.23], [-2.55, 5.66, 16.67], [-1.1, 3.4, 17.21], [-1.1, 0.38, 17.21], [-3.82, 3.4, 17.74], [-3.82, 0.38, 17.74], [-5.27, 5.66, 18.28], [-2.43, 1.89, 18.72], [-5.44, 0.0, 18.79], [-5.44, 3.78, 18.79], [-3.02, 5.66, 18.87], [-0.17, 1.89, 19.3], [-1.65, 4.13, 19.79], [-1.64, 7.2, 19.83], [-4.34, 4.12, 20.4], [-4.34, 7.19, 20.4], [-2.88, 1.88, 21.02], [-0.25, 5.65, 21.41], [-2.72, 7.54, 21.46], [-2.68, 3.78, 21.42], [-5.2, 1.93, 21.54], [-2.56, 5.65, 21.87], [-0.98, 3.52, 22.4], [-1.04, 0.19, 22.47], [-3.72, 3.52, 23.1], [-3.65, 0.27, 23.2], [-5.23, 5.67, 23.71], [-2.36, 2.05, 24.1], [-5.36, 0.03, 24.14], [-5.38, 3.8, 24.07], [-2.69, 5.58, 24.08], [-0.14, 1.83, 24.23], [-1.54, 3.98, 25.04], [-1.45, 7.29, 25.45], [-9.16, 3.71, 7.31], [-9.16, 0.08, 7.31], [-0.27, 5.67, 7.64], [-8.11, 1.89, 8.08], [-10.79, 7.49, 8.26], [-10.79, 3.84, 8.26], [-8.13, 5.67, 7.82], [-5.74, 1.89, 8.23], [-7.08, 4.05, 9.22], [-7.08, 7.28, 9.22], [-9.9, 4.09, 9.93], [-9.9, 7.24, 9.93], [-8.38, 1.89, 10.34], [-5.77, 5.67, 10.85], [-8.18, 0.0, 10.85], [-8.18, 3.78, 10.85], [-10.64, 1.89, 10.93], [-8.0, 5.67, 11.34], [-6.57, 3.4, 11.93], [-6.57, 0.38, 11.93], [-9.26, 3.4, 12.48], [-9.26, 0.38, 12.48], [-10.71, 5.66, 13.01], [-7.87, 1.89, 13.45], [0.0, 0.0, 13.52], [0.0, 3.78, 13.52], [-8.46, 5.66, 13.6], [-5.62, 1.89, 14.03], [-7.06, 4.16, 14.57], [-7.06, 7.17, 14.57], [-9.78, 4.16, 15.11], [-9.78, 7.17, 15.11], [-8.34, 1.89, 15.65], [-5.74, 5.66, 16.08], [-8.16, 0.0, 16.16], [-8.16, 3.78, 16.16], [-10.59, 1.89, 16.23], [-7.99, 5.66, 16.67], [-6.54, 3.4, 17.21], [-6.54, 0.38, 17.21], [-9.26, 3.4, 17.74], [-9.26, 0.38, 17.74], [-10.71, 5.66, 18.28], [-7.87, 1.89, 18.72], [0.0, 0.0, 18.79], [0.0, 3.78, 18.79], [-8.46, 5.66, 18.87], [-5.62, 1.89, 19.3], [-7.08, 4.12, 19.82], [-7.09, 7.2, 19.79], [-9.79, 4.13, 20.4], [-9.79, 7.22, 20.4], [-8.31, 1.9, 21.03], [-5.69, 5.68, 21.42], [-8.12, 7.55, 21.42], [-8.16, 3.79, 21.46], [-10.62, 1.84, 21.53], [-8.02, 5.68, 21.86], [-6.47, 3.63, 22.46], [-6.41, 0.22, 22.39], [-9.08, 3.5, 23.21], [-9.15, 0.25, 23.11], [-10.68, 5.66, 23.67], [-7.84, 1.72, 24.16], [-10.82, 7.52, 24.07], [-10.8, 3.75, 24.14], [-8.1, 5.75, 24.06], [-5.62, 1.94, 24.18], [-6.9, 3.97, 25.45], [-6.98, 7.35, 25.05], [-0.98, 7.51, 48.64], [-1.09, 3.83, 48.47], [-0.12, 5.68, 47.75], [-0.15, 1.88, 47.56], [-9.18, 5.6, 46.45], [-2.09, 7.53, 46.52], [-7.69, 7.5, 46.36], [-3.68, 5.68, 46.2], [-10.41, 5.73, 44.41], [-10.44, 1.78, 44.4], [-0.99, 0.04, 44.38], [-0.92, 3.73, 44.32], [-3.63, 5.62, 42.46], [-9.15, 5.68, 42.39], [-7.75, 7.43, 42.39], [-2.25, 0.05, 42.37], [-1.01, 3.78, 40.55], [-10.46, 1.9, 40.5], [-10.46, 5.67, 40.4], [-1.01, 0.0, 40.35], [-7.69, 0.05, 38.53], [-2.31, 7.43, 38.51], [-3.71, 5.68, 38.5], [-9.08, 5.62, 38.44], [-0.91, 7.51, 36.59], [-0.99, 3.79, 36.52], [-10.47, 5.54, 36.52], [-10.42, 1.93, 36.49], [-9.17, 5.67, 34.68], [-2.3, 0.01, 34.62], [-7.74, 0.01, 34.52], [-3.73, 5.67, 34.47], [-10.41, 5.71, 32.66], [-10.47, 1.76, 32.63], [-0.99, 0.02, 32.63], [-0.91, 3.73, 32.56], [-3.63, 5.62, 30.71], [-9.14, 5.66, 30.67], [-7.74, 7.42, 30.64], [-2.26, 0.05, 30.62], [-1.03, 3.76, 28.79], [-10.44, 1.89, 28.71], [-10.45, 5.63, 28.71], [-0.98, 7.53, 28.61], [-8.14, 7.56, 27.14], [-2.42, 7.43, 26.91], [-3.86, 5.7, 26.7], [-9.31, 5.59, 26.62], [-6.42, 3.74, 48.64], [-6.54, 0.06, 48.47], [-5.56, 1.91, 47.75], [-5.59, 5.65, 47.56], [-3.74, 1.83, 46.45], [-7.53, 3.76, 46.52], [-2.25, 3.72, 46.36], [-9.13, 1.9, 46.2], [-4.97, 1.96, 44.41], [-5.0, 5.55, 44.4], [-6.44, 3.82, 44.38], [-6.36, 7.51, 44.32], [-9.08, 1.84, 42.46], [-3.71, 1.91, 42.39], [-2.31, 3.65, 42.39], [-7.69, 3.82, 42.37], [-6.45, 7.55, 40.55], [-5.02, 5.67, 40.5], [-5.02, 1.9, 40.4], [-6.45, 3.78, 40.35], [-2.25, 3.82, 38.53], [-7.75, 3.65, 38.51], [-9.15, 1.91, 38.5], [-3.63, 1.84, 38.44], [-6.36, 3.73, 36.59], [-6.43, 0.02, 36.52], [-5.03, 1.76, 36.52], [-4.97, 5.71, 36.49], [-3.73, 1.89, 34.68], [-7.74, 3.78, 34.62], [-2.3, 3.78, 34.52], [-9.17, 1.89, 34.47], [-4.97, 1.93, 32.66], [-5.03, 5.54, 32.63], [-6.43, 3.79, 32.63], [-6.36, 7.51, 32.56], [-9.08, 1.84, 30.7], [-3.73, 1.9, 30.65], [-2.3, 3.63, 30.64], [-7.7, 3.8, 30.62], [-6.47, 0.06, 28.79], [-5.05, 5.71, 28.8], [-4.93, 1.91, 28.6], [-6.42, 3.77, 28.61], [-2.7, 3.69, 27.14], [-7.87, 3.87, 26.92], [-9.19, 2.06, 26.65], [-3.74, 1.67, 26.55]], "largest_force_eV_per_A": 0.073}, "run_times": ["structure search with the learned potential PET-MAD and D3 (236 atoms): 606 s on 16 vCPUs (AMD EPYC).", "r²SCAN+rVV10 potentials and edges of a bulk crystal in our DFT code, 2 runs (12 to 20 atoms): 5 to 14 s each on 16 vCPUs (AMD EPYC).", "HSE06 band edges of a bulk crystal in our DFT code, 2 runs (12 to 20 atoms): 13 to 31 s each on 16 vCPUs (AMD EPYC).", "r²SCAN+rVV10 relaxation of a slab in our DFT code, 3 runs (96 to 236 atoms): 81 to 1,387 s each on 16 vCPUs (AMD EPYC).", "r²SCAN+rVV10 single point of a slab in our DFT code, 3 runs (96 to 236 atoms): 61 to 499 s each on 16 vCPUs (AMD EPYC, Intel Xeon)."]}